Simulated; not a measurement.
{"material": "I-42m Cu₂CdGeTe₄(001) on P-4m2 InGaSb₂(001) [zincblende (100)]", "family": "junctions of semiconductors and insulators", "design": {"substrate": "InGaSb2", "film": "Cu2CdGeTe4", "fit": 1}, "method": "One abrupt interface between two stoichiometric slabs in vacuum, at 0 K, with the film strained to the substrate. Indices are on the axes of each space group's standard setting. Each crystal was relaxed beforehand in r²SCAN+rVV10 in VASP. The learned potential PET-MAD ranked its faces and endings, and with D3 chose the arrangement, and but for magnetic metals and some other magnets set the film's thinning and inner displacements and each slab's far face, which DFT holds as they are. r²SCAN+rVV10 in our DFT code (PAW, 480 eV, dipole correction) relaxed up to 6 Å on each side of the interface, and the same atoms of each slab alone, for up to three pairs of endings. The values are those of the pair with the highest work of separation less the cost of its two cuts, which is the potential's less what the bare slabs gain in DFT. Band edges are those of the unstrained bulk crystals in HSE06, plus any spin–orbit shift from r²SCAN in VASP, lined up by the atoms' potentials in each slab's middle, and followed to the interface along any field there.", "check_against_measurements": {"summary": "The valence offsets were compared with published measurements on 103 pairs, whatever face was measured, and the conduction offsets on 40, many of them derived from measured gaps. They were 0.91 and 0.93 eV off (root mean square). Half of the valence offsets were within 0.38 eV, but 19 missed by over 1 eV, and the worst by 3.9 eV. Sorted afterwards, those with a face that is said to be made neutral by a partly filled plane, or with a warning of a field, did no better than predicting no change, and those with a gap of over 6 eV were about 1.2 eV off. The work and the dipole are unchecked. About a fifth of the library was added after this comparison: most of its magnets, ordered alloys and semimetals, every crystal of over 24 atoms, and those with Pr, Nd or a noble gas.", "properties": {"valence offset": {"bar": "missed, with a mean error in a change of 0.92 eV, against a bar of 0.35 and 1.76 for predicting no change", "least_change_taken_as_resolved": "0.95 eV"}, "conduction offset": {"bar": "missed, with a mean error in a change of 0.70 eV, against a bar of 0.35 and 1.42 for predicting no change", "least_change_taken_as_resolved": "0.95 eV"}}}, "warnings": ["Spin–orbit coupling may close or invert Cu₂CdGeTe₄'s gap, which these edges don't allow for, so they may be out by a few tenths of an eV.", "Under this face, InGaSb₂'s ordered cell has planes with unlike shares of In and Ga, where a random alloy's are alike. So its bare levels and the values belong to this ordering and ending, and needn't be the alloy's.", "InGaSb₂ is a small ordered cell, which stands for a crystal whose mixed atoms are usually disordered. Its gap and band edges may differ from a random one's by a few tenths of an eV.", "Nothing tests how far the two crystals would react in time, or whether this interface could be grown. Other faces, endings or oxygen contents can give very different values."], "caution": "Some of these results are doubtful; see the notes after them.", "substrate": {"formula": "InGaSb2", "space_group": "P-4m2", "lattice_lengths_A": [4.445, 4.445, 6.388], "face": "(001)", "cells_in_the_ending": 2, "outer_planes_before_relaxing": "In, Sb₂ at 1.7 Å", "on_the_relaxed_bare_face": "each element's outermost atom lies at a depth of 0.0 Å for In, 0.3 Å for Sb and 1.9 Å for Ga", "hse06_gap_eV": 0.11, "r2scan_rvv10_gap_without_spin_orbit_coupling_eV": 0.06, "spin_orbit_coupling_included": true, "bare_ionisation_energy_eV": 4.11, "bare_electron_affinity_eV": 3.99}, "film": {"formula": "Cu2CdGeTe4", "space_group": "I-42m", "lattice_lengths_A": [6.153, 6.153, 11.938], "face": "(001)", "cells_in_the_ending": 1, "outer_planes_before_relaxing": "Cu, Te₂ at 1.3 Å, CdGe at 3.0 Å (the cut goes through a plane of Cu₂, and leaves it partly filled, with Cu)", "on_the_relaxed_bare_face": "each element's outermost atom lies at a depth of 0.0 Å for Cu, 0.0 Å for Te, 1.6 Å for Cd and 1.7 Å for Ge", "note": "The lattice lengths are the unstrained crystal's, and the bare levels the strained film's.", "hse06_gap_eV": 0.53, "r2scan_rvv10_gap_without_spin_orbit_coupling_eV": 0.16, "spin_orbit_coupling_included": true, "bare_ionisation_energy_eV": 4.88, "bare_electron_affinity_eV": 4.35}, "fit": "1 cell of Cu₂CdGeTe₄(001) on 2 of InGaSb₂(001), with [100] along [110], in 39.5 Å² and 64 atoms; the film is strained by +2.2% and +2.2% in the plane and −3.0% along its normal", "values": {"valence_offset_eV": -0.66, "conduction_offset_eV": -0.25, "work_of_separation_J_per_m2": 1.06, "shortest_distance_across_A": 2.53, "interface_dipole_eV": 0.11, "alignment": "a broken gap (type III), with the lower conduction edge in Cu₂CdGeTe₄ and the higher valence edge in InGaSb₂"}, "standard_errors": {"valence_offset_eV": 0.2, "conduction_offset_eV": 0.2, "interface_dipole_eV": 0.2}, "definitions": {"valence_offset_eV": "The film's valence edge less the substrate's.", "conduction_offset_eV": "The film's conduction edge less the substrate's.", "work_of_separation_J_per_m2": "The energy to part the interface into two relaxed slabs, with the film still strained.", "shortest_distance_across_A": "The shortest distance between an atom of the substrate and one of the film.", "interface_dipole_eV": "How far joining raises the film's levels against the substrate's, from where a common vacuum level puts them.", "standard_errors": "Rough allowances for tied endings, a field in a slab, charge in r²SCAN's bands or a semimetal's gap on the k-mesh. They aren't statistical, and leave out the method's own error."}, "search": ["the learned potential PET-MAD, with D3's dispersion, relaxed 32 placings of 2 pairs of endings, and has a work of separation of 1.04 J/m² for this one", "InGaSb₂(001) is made neutral by a partly filled outer plane, and ends, before relaxing and in 2 cells of its face, in In, Sb₂ at 1.7 Å", "Cu₂CdGeTe₄ ends, before relaxing and in one cell of its face, in Cu, Te₂ at 1.3 Å, CdGe at 3.0 Å (the cut goes through a plane of Cu₂, and leaves it partly filled, with Cu)", "InGaSb₂'s indices are on its ordered cell's axes, and its (001) is the (100) face of its parent zincblende"], "other_endings": ["in the same DFT with InGaSb₂ ending in Ga, Sb₂ at 1.5 Å, which ranks 0.06 J/m² behind: valence offset −0.68 eV, conduction offset −0.27 eV, dipole −0.17 eV and work of separation 0.96 J/m², with a bare ionisation energy of 4.36 eV for InGaSb₂ and Cu–Sb nearest across (its joined cell's furthest atom, of Ga, moved 0.40 Å; less sure, for charge in r²SCAN's own bands and a rearranged bare slab)"], "bonding": "shortest distance across 2.53 Å (Cu–Sb, the film's atom first); contacts within 1.17 times their covalent radii and 0.7 Å of both atoms' shortest: Cu–Sb 5.1 per nm² at 2.53 Å, Te–In 5.1 per nm² at 2.92 Å", "structure": {"cell_A": [[4.445, 4.445, 0.0], [-4.445, 4.445, 0.0], [0.0, 0.0, 60.48]], "symbols": "In Sb Sb Ga Ga Sb Sb In In Sb Sb Ga Ga Sb Sb In In Sb Sb Ga Ga Sb Sb In In Sb Sb Ga Ga Sb Sb In Cu Te Te Cd Ge Te Te Cu Cu Te Te Cd Ge Te Te Cu Cu Te Te Cd Ge Te Te Cu Cu Te Te Cd Ge Te Te Cu", "substrate_atoms": 32, "positions_from_the_learned_potential_A": [[-0.0, 0.01, 7.24], [-0.0, 6.23, 7.39], [-0.0, 2.68, 7.39], [2.22, 2.23, 8.94], [-2.23, 2.23, 8.94], [2.25, 4.45, 10.46], [-2.24, 4.45, 10.47], [0.0, 0.0, 12.16], [0.0, 4.44, 12.16], [0.0, 6.67, 13.87], [0.0, 2.22, 13.87], [2.22, 2.22, 15.36], [-2.22, 2.22, 15.36], [2.22, 4.44, 16.84], [-2.22, 4.44, 16.84], [0.0, 0.0, 18.55], [0.0, 4.44, 18.55], [0.0, 6.67, 20.26], [0.0, 2.22, 20.26], [2.22, 2.22, 21.75], [-2.22, 2.22, 21.75], [2.22, 4.44, 23.23], [-2.22, 4.44, 23.23], [0.0, 0.0, 24.94], [0.0, 4.44, 24.94], [0.02, 6.65, 26.63], [-0.01, 2.24, 26.63], [-2.22, 6.66, 28.09], [2.22, 6.66, 28.16], [2.46, 4.4, 29.6], [-2.45, 4.48, 29.6], [0.0, 4.44, 30.88], [0.02, 4.43, 53.24], [-2.39, 4.62, 53.22], [2.44, 4.24, 53.22], [2.23, 6.65, 51.67], [-2.21, 6.65, 51.57], [0.13, 2.22, 49.99], [-0.1, 6.65, 49.99], [-4.44, 4.44, 48.71], [0.01, 4.44, 48.71], [2.23, 4.57, 47.42], [-2.21, 4.3, 47.42], [-2.21, 6.65, 45.81], [-2.21, 2.21, 45.81], [0.15, 6.66, 44.2], [-0.12, 2.22, 44.21], [0.01, 4.44, 42.92], [-4.44, 4.44, 42.92], [-2.21, 4.57, 41.63], [2.23, 4.3, 41.63], [-2.21, 2.21, 40.02], [-2.21, 6.66, 40.02], [0.15, 2.21, 38.41], [-0.12, 6.66, 38.42], [-4.44, 4.44, 37.13], [0.01, 4.44, 37.13], [2.23, 4.58, 35.84], [-2.21, 4.3, 35.83], [-2.22, 6.66, 34.3], [-2.21, 2.21, 34.2], [0.07, 6.77, 32.62], [-0.06, 2.1, 32.61], [-4.44, 4.44, 31.16]], "relaxed_positions_A": [[-0.0, 0.01, 7.24], [-0.0, 6.23, 7.39], [-0.0, 2.68, 7.39], [2.22, 2.23, 8.94], [-2.23, 2.23, 8.94], [2.25, 4.45, 10.46], [-2.24, 4.45, 10.47], [0.0, 0.0, 12.16], [0.0, 4.44, 12.16], [0.0, 6.67, 13.87], [0.0, 2.22, 13.87], [2.22, 2.22, 15.36], [-2.22, 2.22, 15.36], [2.22, 4.44, 16.84], [-2.22, 4.44, 16.84], [0.0, 0.0, 18.55], [0.0, 4.44, 18.55], [0.0, 6.67, 20.26], [0.0, 2.22, 20.26], [2.22, 2.22, 21.75], [-2.22, 2.22, 21.75], [2.22, 4.44, 23.23], [-2.22, 4.44, 23.23], [0.0, 0.0, 24.94], [0.0, 4.44, 24.94], [0.02, 6.65, 26.63], [-0.01, 2.23, 26.63], [-2.22, 6.67, 28.09], [2.23, 6.66, 28.16], [2.46, 4.4, 29.6], [-2.45, 4.48, 29.6], [0.0, 4.44, 30.87], [0.02, 4.43, 53.26], [-2.4, 4.62, 53.24], [2.44, 4.24, 53.24], [2.23, 6.65, 51.69], [-2.22, 6.65, 51.59], [0.13, 2.23, 50.01], [-0.11, 6.66, 50.01], [-4.44, 4.44, 48.73], [0.0, 4.44, 48.73], [2.23, 4.57, 47.44], [-2.22, 4.3, 47.44], [-2.21, 6.66, 45.83], [-2.21, 2.22, 45.83], [0.15, 6.66, 44.22], [-0.12, 2.22, 44.23], [0.0, 4.44, 42.94], [-4.44, 4.44, 42.94], [-2.22, 4.57, 41.65], [2.23, 4.3, 41.65], [-2.21, 2.21, 40.04], [-2.21, 6.66, 40.04], [0.15, 2.22, 38.43], [-0.12, 6.66, 38.44], [-4.44, 4.44, 37.15], [0.0, 4.44, 37.15], [2.23, 4.58, 35.85], [-2.22, 4.3, 35.85], [-2.22, 6.66, 34.3], [-2.21, 2.22, 34.2], [0.07, 6.78, 32.62], [-0.05, 2.1, 32.61], [-4.44, 4.44, 31.16]], "largest_force_eV_per_A": 0.021}, "notes_on_the_results": {"known_limit": "Our DFT code often warns that a k-mesh, which is shifted off Γ, lacks the crystal's symmetry. For 107 bulk crystals with that warning, the HSE06 gaps were within 0.1 eV of VASP's. Its effect on the slabs is untested. ", "warnings": ["InGaSb₂'s bare levels, and so the dipole, are those of its partly filled plane, and may be far from a real surface's. So may the line-up, where the crystals hardly bond.", "r²SCAN inverts InGaSb₂'s bands, at least with spin–orbit coupling, so its shifts are those of its p and s levels at Γ, which were told apart once beforehand. Its edges are less sure for that.", "Cu₂CdGeTe₄'s bare levels, and so the dipole, are those of its partly filled plane, and may be far from a real surface's. So may the line-up, where the crystals hardly bond.", "In r²SCAN's narrower gaps the two crystals' bands overlap, so charge that passes between them may make the offsets too small.", "Alone, the slab of InGaSb₂ has rearranged, moving an atom of In by 1.3 Å. Its bare levels are that slab's, and the work is measured against it.", "Alone, the slab of Cu₂CdGeTe₄ has rearranged, moving an atom of Cu by 1.2 Å. Its bare levels are that slab's, and the work is measured against it."]}, "run_times": ["structure search with the learned potential PET-MAD and D3 (64 atoms): 132 s on 16 vCPUs (AMD EPYC).", "r²SCAN+rVV10 potentials and edges of a bulk crystal in our DFT code, 2 runs (4 to 8 atoms): 4 to 7 s each on 16 vCPUs (AMD EPYC).", "HSE06 band edges of a bulk crystal in our DFT code, 2 runs (4 to 8 atoms): 6 to 37 s each on 16 vCPUs (AMD EPYC).", "r²SCAN+rVV10 relaxation of a slab in our DFT code, 5 runs (32 to 64 atoms): 46 to 291 s each on 16 vCPUs (AMD EPYC, Intel Xeon).", "r²SCAN+rVV10 single point of a slab in our DFT code, 5 runs (32 to 64 atoms): 18 to 273 s each on 16 vCPUs (AMD EPYC, Intel Xeon)."]}